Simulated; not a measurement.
{"property": "how strain changes a point defect's energies", "host": "4H-SiC", "formula": "SiC", "defect": "O on a site of C paired with a vacancy of Si", "symbol": "O_C–v_Si", "method": "Plane-wave PAW DFT, in a supercell of 400 sites with one k-point at Γ, Gaussian smearing of 0.01 eV and no symmetry, at 0 K and without vibrations, dispersion or spin–orbit coupling. Each charge starts from its own lowest site, structure and spin, which a search of many sites, rebonded shapes and random moves had found in r²SCAN and HSE06, without strain and with an older build. HSE06 relaxed the atoms to 0.005 eV/Å without strain, and to 0.01 at each strain of the series. DD-r²SCAN and r²SCAN each moved the atoms again, without strain. Each method has its own lattice and elastic constants, and its cutoff's middle is 510 eV in HSE06, 570 eV in DD-r²SCAN and 570 eV in r²SCAN. DD-r²SCAN is a dielectric-dependent global hybrid on r²SCAN, whose 15.1% of exact exchange is the inverse of r²SCAN's optical permittivity. G₀W₀ gives only the slope of the host's gap, on r²SCAN's orbitals and lattice and among 6×6×2 k-points. Each relaxed cell was searched for lower electronic states, with an open shell's net spin held. A strained one starts from the unstrained structure and magnetic order, so another form may come lower under strain. Dipoles come from the stress less the perfect supercell's, averaged over the defect's own symmetry. Charged formation energies have Kumagai and Oba's correction, with r²SCAN's static permittivity and its slope in the strain. Their dipoles take the band edge's own slope, in place of the program's estimated offset.", "known_error": "Against measurements, and as a share of their mean size, HSE06 missed the volumes of 12 dopants in Si, Ge, GaAs and diamond by 20% on average, the pressure shifts of 16 levels in Si, Ge, GaAs and InP by 19%, and the traceless dipoles of 6 defects in Si and diamond by 26%, with every clear sign right. Most of those levels' shifts are largely the band's own. No other host was checked, and so no oxide or nitride.", "definitions": "Strain and stress are positive in tension. The conventional cell's a lies along x and its b in the plane of x and y, and tensors are listed as xx, yy, zz, yz, xz and xy. The elastic dipole is minus the formation energy's slope in the strain, with the atoms' chemical potentials fixed. The relaxation volume is that energy's slope in the pressure, where 1 Å³ is 6.24 meV/GPa. It's the crystal's change of volume at a fixed number of sites. An atom's listed neighbours are only its nearest, and may leave out bonds that are over about a tenth longer. So these volumes and the series leave out the new site that a vacancy's atom may take elsewhere, which its formation volume and enthalpy would include. A charged defect's values depend on where its electrons go, and have the Fermi level tied to the valence band's top unless they name the conduction band. Where a strain splits either edge, dipoles and slopes take its mean, while the series takes the highest valence state and the lowest conduction one. Under biaxial strain the crystal is a film on the named plane with a free face, and under uniaxial stress a bar along the named direction with free sides, both by linear elasticity. Slopes are for the printed orientation under each equivalent plane or direction. The series takes at each sign the one that lowers the energy most, as if the defect could turn. Each charge is oriented and turned by itself, so the difference of two charges' printed slopes needn't be a level's. The values hold only for the printed form and its copies under the host's symmetry. Any form on an unlike site or along an unlike bond (basal instead of along c, or the reverse) wasn't strained, though it can lie close in energy and have slopes of the other sign.", "notes": ["By the search it can also take the charge -2, at which it wasn't strained."], "host_crystal": {"space_group": "P6_3mc", "a_b_c_Å": {"HSE06": [3.073, 3.073, 10.056], "DD-r²SCAN": [3.069, 3.069, 10.048], "r²SCAN": [3.078, 3.078, 10.077]}, "volume_per_atom_Å3": {"HSE06": 10.28, "DD-r²SCAN": 10.25, "r²SCAN": 10.33}, "bulk_modulus_GPa": {"HSE06": 232, "DD-r²SCAN": 235, "r²SCAN": 227}, "elastic_constants_in_HSE06_GPa": {"C11": 528, "C12": 115, "C13": 57, "C33": 577, "C44": 171, "C66": 207}, "band_gap_eV": {"HSE06": 3.15, "DD-r²SCAN": 3.51, "r²SCAN": 2.61}, "gap_under_pressure_meV_per_GPa": {"HSE06": 2.3, "DD-r²SCAN": 3.0, "r²SCAN": 2.3, "G₀W₀": 4.4}, "dipole_to_add_per_unit_charge_for_the_conduction_band_in_HSE06_eV": [-2.6, -2.6, 6.8, 0.0, 0.0, 0.0]}, "states": [{"charge": 1, "net_spin_μB": 1, "structure_in_HSE06": {"point_group_within_0.04_Å": "1", "in_words": "One O has 3 Si at 1.83 to 1.84 Å, and lies 0.31 Å from a site of C, which in the perfect crystal has 4 neighbours at a mean 1.88 Å. A site of Si, which in the perfect crystal has 4 neighbours at a mean 1.88 Å, is empty, with 3 C at 2.06 to 2.09 Å and 1 O at 2.19 Å from its middle. The largest moments, in μB, are 0.57 on C, 0.56 on C and -0.53 on C.", "nearest_atoms_Å": ["O -0.90 0.52 -0.36", "Si -0.68 2.19 0.36", "Si -2.23 -0.51 0.35", "Si -0.67 0.39 -2.18", "C 2.60 0.45 -0.30", "C 0.92 -0.52 2.45", "C 0.91 -2.49 -0.32"]}, "Bader_charges_and_volumes_in_HSE06": "O -1.71 e and 14.2 Å³; the perfect host's C -2.87 e and 16.3 Å³; the perfect host's Si +2.87 e and 4.3 Å³", "elastic_dipole_eV": {"HSE06": [6.0, 1.1, -4.1, -0.4, 2.4, -4.4], "DD-r²SCAN": [5.7, 0.8, -4.4, -0.4, 2.4, -4.4], "r²SCAN": [5.6, 0.6, -4.4, -0.3, 2.3, -4.4]}, "relaxation_volume_Å3": {"HSE06": 0.7, "DD-r²SCAN": 0.4, "r²SCAN": 0.4}, "relaxation_volume_with_the_Fermi_level_at_the_conduction_band_Å3": {"HSE06": 1.0, "DD-r²SCAN": 0.9, "r²SCAN": 0.8}, "slopes_of_the_formation_energy": {"meV_per_%_of_biaxial_strain": {"(0 0 1)": {"HSE06": -78, "DD-r²SCAN": -73, "r²SCAN": -70}}, "meV_per_%_of_strain_under_uniaxial_stress": {"[1 0 0], [0 1 0]": {"HSE06": -61, "DD-r²SCAN": -59, "r²SCAN": -59}, "[1 1 0]": {"HSE06": 29, "DD-r²SCAN": 31, "r²SCAN": 33}}}}, {"charge": 0, "net_spin_μB": 2, "structure_in_HSE06": {"point_group_within_0.04_Å": "m", "in_words": "One O has 3 Si at 1.82 to 1.83 Å, and lies 0.33 Å from a site of C, which in the perfect crystal has 4 neighbours at a mean 1.88 Å. A site of Si, which in the perfect crystal has 4 neighbours at a mean 1.88 Å, is empty, with 3 C at 2.01 to 2.04 Å and 1 O at 2.21 Å from its middle. The largest moments, in μB, are 0.45 on C, 0.45 on C and 0.38 on C.", "nearest_atoms_Å": ["O -0.90 0.52 -0.37", "Si -0.66 2.18 0.36", "Si -2.22 -0.52 0.36", "Si -0.66 0.38 -2.17", "C 0.92 -0.53 2.38", "C 2.58 0.43 -0.29", "C 0.92 -2.45 -0.29"]}, "Bader_charges_and_volumes_in_HSE06": "O -1.71 e and 13.9 Å³", "elastic_dipole_eV": {"HSE06": [2.9, -1.6, -4.4, -1.5, 2.6, -3.9], "DD-r²SCAN": [2.6, -1.8, -4.6, -1.5, 2.6, -3.8], "r²SCAN": [2.8, -1.5, -4.1, -1.4, 2.4, -3.7]}, "relaxation_volume_Å3": {"HSE06": -0.7, "DD-r²SCAN": -0.9, "r²SCAN": -0.7}, "slopes_of_the_formation_energy": {"meV_per_%_of_biaxial_strain": {"(0 0 1)": {"HSE06": -22, "DD-r²SCAN": -17, "r²SCAN": -20}}, "meV_per_%_of_strain_under_uniaxial_stress": {"[1 0 0], [0 1 0]": {"HSE06": -36, "DD-r²SCAN": -33, "r²SCAN": -34}, "[1 1 0]": {"HSE06": 45, "DD-r²SCAN": 46, "r²SCAN": 44}}}}, {"charge": -1, "net_spin_μB": 1, "structure_in_HSE06": {"point_group_within_0.04_Å": "1", "in_words": "One O has 3 Si at 1.82 to 1.83 Å, and lies 0.33 Å from a site of C, which in the perfect crystal has 4 neighbours at a mean 1.88 Å. A site of Si, which in the perfect crystal has 4 neighbours at a mean 1.88 Å, is empty, with 3 C at 2.00 to 2.08 Å and 1 O at 2.21 Å from its middle. The largest moments, in μB, are 0.52 on C.", "nearest_atoms_Å": ["O 0.00 -1.04 -0.37", "Si 0.00 -0.75 -2.17", "Si -1.54 -1.66 0.37", "Si 1.56 -1.65 0.37", "C -0.02 1.04 2.38", "C 1.66 2.01 -0.31", "C -1.69 2.03 -0.31"]}, "Bader_charges_and_volumes_in_HSE06": "O -1.71 e and 13.8 Å³", "elastic_dipole_eV": {"HSE06": [-5.1, 3.5, 1.6, 1.6, -0.7, 0.4], "DD-r²SCAN": [-5.1, 3.2, 1.5, 1.6, -0.7, 0.5], "r²SCAN": [-5.7, 3.2, 1.9, 1.3, -0.7, 0.4]}, "relaxation_volume_Å3": {"HSE06": 0.0, "DD-r²SCAN": -0.1, "r²SCAN": -0.1}, "relaxation_volume_with_the_Fermi_level_at_the_conduction_band_Å3": {"HSE06": -0.3, "DD-r²SCAN": -0.6, "r²SCAN": -0.5}, "slopes_of_the_formation_energy": {"meV_per_%_of_biaxial_strain": {"(0 0 1)": {"HSE06": 19, "DD-r²SCAN": 22, "r²SCAN": 29}}, "meV_per_%_of_strain_under_uniaxial_stress": {"[1 0 0]": {"HSE06": 59, "DD-r²SCAN": 59, "r²SCAN": 65}, "[1 1 0]": {"HSE06": -23, "DD-r²SCAN": -21, "r²SCAN": -19}, "[0 1 0]": {"HSE06": -14, "DD-r²SCAN": -11, "r²SCAN": -11}}}}], "levels": [{"transition": "(+1/0)", "above_the_valence_band_eV": {"HSE06": 1.02, "DD-r²SCAN": 1.22, "r²SCAN": 0.63}, "growth_of_its_distance_from_the_valence_band_meV_per_GPa": {"HSE06": -9, "DD-r²SCAN": -8, "r²SCAN": -7}, "growth_of_its_distance_from_the_conduction_band_meV_per_GPa": {"HSE06": 11, "DD-r²SCAN": 11, "r²SCAN": 9}}, {"transition": "(0/-1)", "above_the_valence_band_eV": {"HSE06": 2.0, "DD-r²SCAN": 2.16, "r²SCAN": 1.63}, "growth_of_its_distance_from_the_valence_band_meV_per_GPa": {"HSE06": 5, "DD-r²SCAN": 5, "r²SCAN": 3}, "growth_of_its_distance_from_the_conduction_band_meV_per_GPa": {"HSE06": -2, "DD-r²SCAN": -2, "r²SCAN": -1}}], "agreement_of_the_methods": "Each of the defect's volumes and slopes has 3 methods. Of the 15 that aren't close to zero, they agree on every sign, and their range is a median 16% of the largest size. They agree on the order of the charges' volumes.", "series_in_HSE06": {"hydrostatic_pressure": {"volume_change_%": [-1.5, 0.0, 1.5], "pressure_GPa": [3.6, 0.0, -3.38], "band_gap_eV": [3.153, 3.146, 3.138], "charge_+1": {"change_in_formation_energy_meV": [8, 0, -21], "the_same_at_the_conduction_band_meV": [15, 0, -29], "mean_distance_from_O_to_its_3_nearest_Si_Å": [1.826, 1.835, 1.844], "mean_distance_from_an_empty_site_of_Si_to_its_neighbours_Å": [2.082, 2.11, 2.137]}, "charge_0": {"change_in_formation_energy_meV": [-23, 0, 8], "mean_distance_from_O_to_its_3_nearest_Si_Å": [1.818, 1.827, 1.836], "mean_distance_from_an_empty_site_of_Si_to_its_neighbours_Å": [2.047, 2.074, 2.102]}, "charge_-1": {"change_in_formation_energy_meV": [-8, 0, -8], "mean_distance_from_O_to_its_3_nearest_Si_Å": [1.815, 1.824, 1.833], "mean_distance_from_an_empty_site_of_Si_to_its_neighbours_Å": [2.057, 2.084, 2.111]}, "(+1/0)_above_the_valence_band_eV": [0.993, 1.024, 1.054], "(0/-1)_above_the_valence_band_eV": [2.012, 1.997, 1.981]}, "biaxial_strain_on_(0 0 1)": {"strain_%": [-2.0, -1.0, 0.0, 1.0, 2.0], "stress_GPa": [-13.7, -6.58, 0.0, 6.06, 11.62], "volume_change_per_unit_strain": 1.8, "band_gap_eV": [2.986, 3.073, 3.146, 3.145, 3.042], "rise_of_the_valence_top_beyond_its_mean_slope_meV": [13, 3, 0, 64, 161], "charge_+1": {"change_in_formation_energy_meV": [87, 62, 0, -35, -71], "the_same_at_the_conduction_band_meV": [-73, -11, 0, -36, -175], "mean_distance_from_O_to_its_3_nearest_Si_Å": [1.819, 1.827, 1.835, 1.843, 1.851], "mean_distance_from_an_empty_site_of_Si_to_its_neighbours_Å": [2.042, 2.076, 2.11, 2.143, 2.174]}, "charge_0": {"change_in_formation_energy_meV": [-36, 2, 0, -40, -115], "mean_distance_from_O_to_its_3_nearest_Si_Å": [1.811, 1.819, 1.827, 1.835, 1.844], "mean_distance_from_an_empty_site_of_Si_to_its_neighbours_Å": [2.007, 2.041, 2.074, 2.108, 2.141]}, "charge_-1": {"change_in_formation_energy_meV": [-154, -47, 0, -66, -208], "mean_distance_from_O_to_its_3_nearest_Si_Å": [1.807, 1.816, 1.824, 1.833, 1.842], "mean_distance_from_an_empty_site_of_Si_to_its_neighbours_Å": [2.011, 2.048, 2.084, 2.12, 2.155]}, "(+1/0)_above_the_valence_band_eV": [0.901, 0.965, 1.024, 1.019, 0.98], "(0/-1)_above_the_valence_band_eV": [1.879, 1.947, 1.997, 1.971, 1.904]}, "uniaxial_stress_along_[1 0 0]_unless_another_is_named": {"strain_%": [-1.0, 0.0, 1.0], "stress_GPa": [-5.12, 0.0, 4.87], "volume_change_per_unit_strain": 0.71, "band_gap_eV": [3.04, 3.146, 3.069], "rise_of_the_valence_top_beyond_its_mean_slope_meV": [55, 0, 50], "charge_+1": {"direction": ["[1 1 0]", null, "[0 1 0]"], "change_in_formation_energy_meV": [11, 0, -19], "the_same_at_the_conduction_band_meV": [-95, 0, -96], "mean_distance_from_O_to_its_3_nearest_Si_Å": [1.828, 1.835, 1.836], "mean_distance_from_an_empty_site_of_Si_to_its_neighbours_Å": [2.096, 2.11, 2.123]}, "charge_0": {"direction": ["[1 1 0]", null, "[1 0 0]"], "change_in_formation_energy_meV": [-57, 0, -43], "mean_distance_from_O_to_its_3_nearest_Si_Å": [1.82, 1.827, 1.828], "mean_distance_from_an_empty_site_of_Si_to_its_neighbours_Å": [2.061, 2.074, 2.088]}, "charge_-1": {"direction": ["[1 0 0]", null, "[1 1 0]"], "change_in_formation_energy_meV": [-130, 0, -80], "mean_distance_from_O_to_its_3_nearest_Si_Å": [1.818, 1.824, 1.826], "mean_distance_from_an_empty_site_of_Si_to_its_neighbours_Å": [2.07, 2.084, 2.098]}, "(+1/0)_above_the_valence_band_eV": [0.956, 1.024, 1.001], "(0/-1)_above_the_valence_band_eV": [1.924, 1.997, 1.959]}}, "run_times": ["HSE06 relaxation and search for lower states of the perfect supercell, in the DFT code (400 atoms): 40 s on one H200.", "HSE06 relaxation and search for lower states, in the DFT code, 3 runs (399 atoms): 40 to 47 s each on one H200.", "HSE06 relaxations and searches for lower states under strain of the perfect supercell, in the DFT code, 3 runs (400 atoms): 72 to 78 s each on one H200.", "HSE06 relaxations and searches for lower states under strain of the perfect supercell, in the DFT code, 2 runs (400 atoms): 73 to 140 s each on one H100.", "HSE06 relaxations and searches for lower states under strain, in the DFT code, 3 runs (399 atoms): 246 to 269 s each on one H200.", "DD-r²SCAN relaxation and search for lower states of the perfect supercell, in the DFT code (400 atoms): 55 s on one H200.", "DD-r²SCAN relaxation and search for lower states, in the DFT code, 3 runs (399 atoms): 57 to 69 s each on one H200.", "r²SCAN relaxation and search for lower states of the perfect supercell, in the DFT code (400 atoms): 135 s on 16 vCPUs (AMD EPYC).", "r²SCAN relaxation and search for lower states, in the DFT code, 3 runs (399 atoms): 256 to 271 s each on 16 vCPUs (AMD EPYC)."]}